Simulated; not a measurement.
{"material": "F-43m GaSb(110) on P-4m2 AlInAs₂(100) [zincblende (110)]", "family": "junctions of semiconductors and insulators", "design": {"substrate": "AlInAs2", "film": "GaSb", "fit": 1}, "method": "One abrupt interface between two stoichiometric slabs in vacuum, at 0 K, with the film strained to the substrate. Indices are on the axes of each space group's standard setting. Each crystal was relaxed beforehand in r²SCAN+rVV10 in VASP. The learned potential PET-MAD ranked its faces and endings, and with D3 chose the arrangement, and but for magnetic metals and some other magnets set the film's thinning and inner displacements and each slab's far face, which DFT holds as they are. r²SCAN+rVV10 in our DFT code (PAW, 480 eV, dipole correction) relaxed up to 6 Å on each side of the interface, and the same atoms of each slab alone, for up to three pairs of endings. The values are those of the pair with the highest work of separation less the cost of its two cuts, which is the potential's less what the bare slabs gain in DFT. Band edges are those of the unstrained bulk crystals in HSE06, plus any spin–orbit shift from r²SCAN in VASP, lined up by the atoms' potentials in each slab's middle, and followed to the interface along any field there.", "check_against_measurements": {"summary": "The valence offsets were compared with published measurements on 103 pairs, whatever face was measured, and the conduction offsets on 40, many of them derived from measured gaps. They were 0.91 and 0.93 eV off (root mean square). Half of the valence offsets were within 0.38 eV, but 19 missed by over 1 eV, and the worst by 3.9 eV. Sorted afterwards, those with a face that is said to be made neutral by a partly filled plane, or with a warning of a field, did no better than predicting no change, and those with a gap of over 6 eV were about 1.2 eV off. The work and the dipole are unchecked. About a fifth of the library was added after this comparison: most of its magnets, ordered alloys and semimetals, every crystal of over 24 atoms, and those with Pr, Nd or a noble gas.", "properties": {"valence offset": {"bar": "missed, with a mean error in a change of 0.92 eV, against a bar of 0.35 and 1.76 for predicting no change", "least_change_taken_as_resolved": "0.95 eV"}, "conduction offset": {"bar": "missed, with a mean error in a change of 0.70 eV, against a bar of 0.35 and 1.42 for predicting no change", "least_change_taken_as_resolved": "0.95 eV"}}}, "known_limit": "Our DFT code often warns that a k-mesh, which is shifted off Γ, lacks the crystal's symmetry. For 107 bulk crystals with that warning, the HSE06 gaps were within 0.1 eV of VASP's. Its effect on the slabs is untested.", "warnings": ["Under this face, AlInAs₂'s ordered cell has planes with unlike shares of In and Al, where a random alloy's are alike. So its bare levels and the values belong to this ordering and ending, and needn't be the alloy's.", "AlInAs₂ is a small ordered cell, which stands for a crystal whose mixed atoms are usually disordered. Its gap and band edges may differ from a random one's by a few tenths of an eV.", "Nothing tests how far the two crystals would react in time, or whether this interface could be grown. Other faces, endings or oxygen contents can give very different values."], "substrate": {"formula": "AlInAs2", "space_group": "P-4m2", "lattice_lengths_A": [4.14, 4.14, 5.898], "face": "(100)", "cells_in_the_ending": 1, "outer_planes_before_relaxing": "AlAs, InAs at 2.1 Å", "on_the_relaxed_bare_face": "each element's outermost atom lies at a depth of 0.0 Å for As, 0.8 Å for Al and 2.2 Å for In", "hse06_gap_eV": 1.4, "r2scan_rvv10_gap_without_spin_orbit_coupling_eV": 1.22, "spin_orbit_coupling_included": true, "bare_ionisation_energy_eV": 5.45, "bare_electron_affinity_eV": 4.05}, "film": {"formula": "GaSb", "space_group": "F-43m", "lattice_lengths_A": [6.11, 6.11, 6.11], "face": "(110)", "cells_in_the_ending": 1, "outer_planes_before_relaxing": "GaSb, GaSb at 2.2 Å", "on_the_relaxed_bare_face": "each element's outermost atom lies at a depth of 0.0 Å for Sb and 0.8 Å for Ga", "note": "The lattice lengths are the unstrained crystal's, and the bare levels the strained film's.", "hse06_gap_eV": 0.61, "r2scan_rvv10_gap_without_spin_orbit_coupling_eV": 0.49, "spin_orbit_coupling_included": true, "bare_ionisation_energy_eV": 4.46, "bare_electron_affinity_eV": 3.84}, "fit": "1 cell of GaSb(110) on 1 of AlInAs₂(100), with [1-10] along [010], in 24.4 Å² and 46 atoms; the film is strained by −3.5% and −4.2% in the plane and +2.5% along its normal", "values": {"valence_offset_eV": 0.9, "conduction_offset_eV": 0.12, "work_of_separation_J_per_m2": 1.58, "shortest_distance_across_A": 2.45, "interface_dipole_eV": -0.09, "alignment": "between types I and II, as the two conduction edges are nearly level"}, "standard_errors": {}, "definitions": {"valence_offset_eV": "The film's valence edge less the substrate's.", "conduction_offset_eV": "The film's conduction edge less the substrate's.", "work_of_separation_J_per_m2": "The energy to part the interface into two relaxed slabs, with the film still strained.", "shortest_distance_across_A": "The shortest distance between an atom of the substrate and one of the film.", "interface_dipole_eV": "How far joining raises the film's levels against the substrate's, from where a common vacuum level puts them."}, "search": ["the learned potential PET-MAD, with D3's dispersion, relaxed 32 placings of 2 pairs of endings, and has a work of separation of 1.59 J/m² for this one", "AlInAs₂ ends, before relaxing and in one cell of its face, in AlAs, InAs at 2.1 Å", "GaSb ends, before relaxing and in one cell of its face, in GaSb, GaSb at 2.2 Å", "AlInAs₂'s indices are on its ordered cell's axes, and its (100) is the (110) face of its parent zincblende"], "other_endings": ["in the same DFT with AlInAs₂ ending in InAs, AlAs at 2.1 Å, which ranks 0.19 J/m² behind: valence offset +0.83 eV, conduction offset +0.05 eV, dipole −0.04 eV and work of separation 1.39 J/m², with a bare ionisation energy of 5.34 eV for AlInAs₂ and Ga–As nearest across (its joined cell's furthest atom, of Sb, moved 0.08 Å)"], "bonding": "shortest distance across 2.45 Å (Ga–As, the film's atom first); contacts within 1.17 times their covalent radii and 0.7 Å of both atoms' shortest: Ga–As 4.1 per nm² at 2.45 Å, Sb–Al 4.1 per nm² at 2.66 Å", "structure": {"cell_A": [[4.14, 0.0, 0.0], [0.0, 5.898, 0.0], [0.0, 0.0, 60.48]], "symbols": "In As Al As In As Al As In As Al As In As Al As In As Al As In As Al As Ga Sb Ga Sb Ga Sb Ga Sb Ga Sb Ga Sb Ga Sb Ga Sb Ga Sb Ga Sb Ga Sb", "substrate_atoms": 24, "positions_from_the_learned_potential_A": [[4.14, 5.46, 7.17], [2.07, 4.08, 6.51], [2.07, 2.95, 8.69], [0.0, 1.6, 8.76], [0.0, 5.88, 10.85], [2.07, 4.27, 10.82], [2.07, 2.95, 12.9], [0.0, 1.6, 12.9], [0.0, 0.0, 14.97], [2.07, 4.3, 14.97], [2.07, 2.95, 17.04], [0.0, 1.6, 17.04], [0.0, 0.0, 19.11], [2.07, 4.3, 19.11], [2.07, 2.95, 21.18], [0.0, 1.6, 21.18], [0.0, 0.0, 23.25], [2.07, 4.3, 23.25], [2.06, 2.94, 25.29], [4.13, 1.6, 25.34], [4.13, 0.0, 27.42], [2.06, 4.3, 27.35], [2.05, 2.95, 29.38], [4.12, 1.61, 29.51], [4.12, 5.63, 53.14], [2.05, 4.33, 53.97], [2.05, 3.2, 51.55], [4.12, 1.63, 51.38], [4.12, 0.2, 49.19], [2.05, 4.55, 49.25], [2.05, 3.17, 47.0], [4.12, 1.63, 47.0], [4.12, 0.22, 44.79], [2.05, 4.58, 44.79], [2.05, 3.17, 42.58], [4.12, 1.63, 42.57], [4.12, 0.22, 40.36], [2.05, 4.58, 40.36], [2.05, 3.17, 38.15], [4.12, 1.63, 38.15], [4.13, 0.22, 35.94], [2.06, 4.58, 35.94], [2.05, 3.18, 33.72], [4.12, 1.63, 33.74], [4.12, 0.23, 31.51], [2.05, 4.56, 31.5]], "relaxed_positions_A": [[4.14, 5.46, 7.17], [2.07, 4.08, 6.51], [2.07, 2.95, 8.69], [0.0, 1.6, 8.76], [0.0, 5.88, 10.85], [2.07, 4.27, 10.82], [2.07, 2.95, 12.9], [0.0, 1.6, 12.9], [0.0, 0.0, 14.97], [2.07, 4.3, 14.97], [2.07, 2.95, 17.04], [0.0, 1.6, 17.04], [0.0, 0.0, 19.11], [2.07, 4.3, 19.11], [2.07, 2.95, 21.18], [0.0, 1.6, 21.18], [0.0, 0.0, 23.25], [2.07, 4.3, 23.25], [2.07, 2.94, 25.3], [4.14, 1.59, 25.34], [4.13, 0.0, 27.43], [2.06, 4.31, 27.34], [2.06, 2.96, 29.39], [4.13, 1.61, 29.51], [4.12, 5.63, 53.16], [2.05, 4.33, 53.99], [2.05, 3.2, 51.57], [4.12, 1.63, 51.4], [4.13, 0.2, 49.21], [2.05, 4.55, 49.27], [2.06, 3.17, 47.02], [4.13, 1.63, 47.02], [4.13, 0.22, 44.81], [2.06, 4.58, 44.81], [2.06, 3.17, 42.6], [4.13, 1.63, 42.6], [4.13, 0.22, 40.38], [2.06, 4.58, 40.38], [2.06, 3.17, 38.17], [4.13, 1.63, 38.17], [4.13, 0.22, 35.96], [2.06, 4.58, 35.96], [2.06, 3.18, 33.74], [4.13, 1.63, 33.74], [4.13, 0.22, 31.53], [2.06, 4.56, 31.51]], "largest_force_eV_per_A": 0.018}, "run_times": ["structure search with the learned potential PET-MAD and D3 (46 atoms): 114 s on 16 vCPUs (AMD EPYC).", "r²SCAN+rVV10 potentials and edges of a bulk crystal in our DFT code, 2 runs (2 to 4 atoms): 4 s each on 16 vCPUs (AMD EPYC).", "HSE06 band edges of a bulk crystal in our DFT code, 2 runs (2 to 4 atoms): 7 to 8 s each on 16 vCPUs (AMD EPYC).", "r²SCAN+rVV10 relaxation of a slab in our DFT code, 5 runs (22 to 46 atoms): 37 to 96 s each on 16 vCPUs (Intel Xeon).", "r²SCAN+rVV10 single point of a slab in our DFT code, 5 runs (22 to 46 atoms): 23 to 57 s each on 16 vCPUs (AMD EPYC, Intel Xeon)."]}